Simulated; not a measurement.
{"property": "segregation of a dopant, solute or vacancy to a planar fault", "host": "ZnTe", "host_structure": "zinc-blende", "fault": "coherent twin boundary on (1 1 1)", "guest": "Na on a site of Zn, at a charge of −1", "series": ["Guests on sites of Zn at the coherent twin boundary on (1 1 1) in zinc-blende ZnTe"], "definition": "A segregation energy is that of the cell with the guest at a site, less that with it at the reference, 8.4 Å from the fault's middle. A negative one means that the fault binds the guest. The twin is a rotated one, which keeps the crystal's polarity. The cell has a uniform background of opposite charge, and no free carriers. The record is for this charge alone, which needn't be the stable one. The fault is polar: in r²SCAN an electron's potential energy steps by −0.009 eV across it, as the height rises towards the cation face. So a negative guest lies 0.009 eV higher anywhere below the fault, until free carriers screen the step. Its energies are shifted to count from the crystal on the other side, with the repeated cell's own field taken out. Every method takes r²SCAN's step, so they agree more than they otherwise would.", "method": "r²SCAN, with plane waves and PAW, in a fixed periodic cell of 240 sites, in which the faults lie 18 Å apart and the guest 15.0 Å from its images. The learned potential PET-MAD, which knows no charge, relaxed 20 starts, with the guest or its neighbours pushed off each site. r²SCAN relaxed every atom, from each ideal site, shaken and without symmetry. The plane waves faded out smoothly about a cutoff of 360 eV, with Gaussian smearing of 0.01 eV, and energies are taken to zero width. The k-mesh was 2×2×1, shifted off Γ. The DFT code's search for lower electronic states ran on each final structure, and included magnetic ones. HSE06 and PBEsol repeated the main sites as single points on r²SCAN's structures, at 300 and 300 eV. The structures were scaled by 0.992 for PBEsol, which brings the pure host to that functional's own volume. There is no spin–orbit coupling, and no vibration or temperature. Neighbours are listed out to 3.23 Å, or to 1.22 times the nearest one's distance if that is more.", "known_errors": "No segregation energy has been checked against a measurement. Wider or longer cells moved ten guests' energies by 0.003 eV (3%) on average, and at most by 0.019. A search with about three times the starts, and harder shakes, changed one of 32 cases drawn at random by over 0.01 eV: an interstitial H, by 0.08. None of those guests had a lone pair.", "segregation_energy_on_the_site_nearest_the_fault's_middle_eV": {"r2SCAN": -0.021, "HSE06": -0.018, "PBEsol": -0.021}, "agreement": "The methods agree on the sign. They span 0.003, or 15% of their mean size.", "lowest_site_near_the_fault": {"height_ang": 2.22, "segregation_energy_eV": {"r2SCAN": -0.026, "HSE06": -0.023, "PBEsol": -0.025}}, "sites": [{"height_ang": -1.33, "segregation_energy_eV": {"r2SCAN": -0.021, "HSE06": -0.018, "PBEsol": -0.021}, "r2SCAN": {"without_the_guest": {"stacking": "hexagonal", "neighbours_ang": "3 Te at 2.649, 1 Te at 2.657", "bader_charge_e": 0.61}, "neighbours_ang": "4 Te at 2.868", "move_off_the_site_ang": 0.05, "bader_charge_e": 0.8, "gap_on_a_mesh_that_misses_the_band_edges_eV": 2.21}}, {"height_ang": 2.22, "segregation_energy_eV": {"r2SCAN": -0.026, "HSE06": -0.023, "PBEsol": -0.025}, "r2SCAN": {"without_the_guest": {"stacking": "cubic", "neighbours_ang": "4 Te at 2.648", "bader_charge_e": 0.61}, "neighbours_ang": "3 Te at 2.872, 1 Te at 2.877", "move_off_the_site_ang": 0.02, "bader_charge_e": 0.81, "gap_on_a_mesh_that_misses_the_band_edges_eV": 2.2}}, {"height_ang": -4.86, "segregation_energy_eV": {"r2SCAN": 0.012}, "r2SCAN": {"without_the_guest": {"stacking": "cubic", "neighbours_ang": "4 Te at 2.648", "bader_charge_e": 0.61}, "neighbours_ang": "4 Te at 2.861", "move_off_the_site_ang": 0.01, "bader_charge_e": 0.8, "gap_on_a_mesh_that_misses_the_band_edges_eV": 2.21}}, {"height_ang": 5.74, "segregation_energy_eV": {"r2SCAN": 0.0}, "r2SCAN": {"without_the_guest": {"stacking": "cubic", "neighbours_ang": "4 Te at 2.648", "bader_charge_e": 0.61}, "neighbours_ang": "4 Te at 2.863", "move_off_the_site_ang": 0.03, "bader_charge_e": 0.8, "gap_on_a_mesh_that_misses_the_band_edges_eV": 2.22}}, {"height_ang": -8.39, "role": "the reference", "stands_at_eV": 0.009, "r2SCAN": {"without_the_guest": {"stacking": "cubic", "neighbours_ang": "4 Te at 2.648", "bader_charge_e": 0.61}, "neighbours_ang": "4 Te at 2.864", "move_off_the_site_ang": 0.03, "bader_charge_e": 0.8, "gap_on_a_mesh_that_misses_the_band_edges_eV": 2.22}}], "clean_fault_r2SCAN": {"energy_mJ_per_m2": 10.8, "expansion_along_the_normal_ang": 0.017, "volume_for_each_site_ang3": 28.6}, "perfect_crystal_r2SCAN": {"space_group": "F-43m (216)", "unstrained_cell_to_which_the_indices_refer": {"a_ang": 6.114, "b_ang": 6.114, "c_ang": 6.114, "alpha": 90.0, "beta": 90.0, "gamma": 90.0}, "bulk_modulus_at_fixed_shape_and_sites_GPa": 50, "unstrained_gap_eV": 1.8}, "structures_r2SCAN": {"about": "The atoms are those nearest the guest, in Å from it, with z along the fault's normal.", "cell_ang": [[12.97, -7.488, 0.0], [0.0, 14.977, 0.0], [0.0, 0.0, 35.335]], "at_a_height_of_-1.33_ang": ["Na 0.000 0.000 0.000", "Te 0.000 0.000 2.865", "Te 2.323 1.341 -1.017", "Te 0.000 -2.683 -1.017", "Te -2.324 1.341 -1.016", "Zn 2.166 1.251 3.555", "Zn -0.001 -2.502 3.555", "Zn -2.167 1.251 3.555", "Zn 2.213 3.756 -0.077", "Zn 4.359 0.039 -0.076", "Zn -2.146 -3.795 -0.076", "Zn 2.145 -3.795 -0.077", "Zn -4.360 0.039 -0.077", "Zn -2.214 3.755 -0.076", "Zn 2.208 1.275 -3.605", "Zn 0.000 -2.551 -3.605", "Zn -2.209 1.275 -3.605"], "at_the_reference": ["Na 0.000 0.000 0.000", "Te 0.001 -0.001 2.862", "Te 2.328 1.343 -0.991", "Te 0.001 -2.687 -0.991", "Te -2.327 1.343 -0.991", "Zn -2.163 -1.250 3.557", "Zn 0.001 2.498 3.558", "Zn 2.165 -1.250 3.558", "Zn 2.209 3.758 -0.055", "Zn -4.359 0.033 -0.055", "Zn -2.208 3.758 -0.055", "Zn -2.150 -3.793 -0.055", "Zn 4.360 0.033 -0.055", "Zn 2.151 -3.793 -0.055", "Zn -2.208 1.275 -3.579", "Zn 2.210 1.275 -3.579", "Zn 0.001 -2.552 -3.579"]}, "run_times": ["r²SCAN relaxation of the perfect crystal, in the DFT code (2 atoms): 9 s on 8 vCPUs (AMD EPYC).", "r²SCAN relaxation of a fault, with single points of it and of the perfect crystal, in the DFT code, 2 runs (20 to 40 atoms): 104 to 826 s each on 16 vCPUs (Intel Xeon).", "a search of a guest's sites and forms on the learned potential PET-MAD (240 atoms): 83 s on 16 vCPUs (Intel Xeon).", "r²SCAN runs of the wide cell without a guest, in the DFT code, 2 runs (240 atoms): 67 to 395 s each on 16 vCPUs (AMD EPYC, Intel Xeon 6975P-C).", "r²SCAN relaxation and single point of a guest at one site, in the DFT code, 5 runs (240 atoms): 760 to 1,943 s each on 16 vCPUs (AMD EPYC, Intel Xeon).", "HSE06 single points on r²SCAN's structures, in the DFT code (240 atoms): 3,755 s on 32 vCPUs (Intel Xeon).", "PBEsol search for the perfect crystal's volume, in the DFT code (2 atoms): 5 s on 8 vCPUs (AMD EPYC).", "PBEsol single points on r²SCAN's structures, in the DFT code, 3 runs (240 atoms): 315 to 403 s each on 16 vCPUs (AMD EPYC, Intel Xeon, Intel Xeon 6975P-C)."]}